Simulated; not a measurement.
{"subject": "Diffusion of Cu along the Σ7 (321)[-111] symmetric tilt boundary of Au (fcc)", "series": ["Solutes and the host's own atoms diffusing along the Σ7 (321)[-111] symmetric tilt boundary of Au (fcc), in which the moving element changes", "Diffusion of Cu along grain boundaries of Au (fcc), in which the boundary changes", "Diffusion of Cu along the Σ7 (321)[-111] symmetric tilt boundary of metals, in which the host changes"], "method": "Plane-wave PAW r²SCAN, at a cutoff of 450 eV, with no spin–orbit coupling, zero-point energy, tunnelling or entropy. The periodic cell has 132 sites and one defect, 9.2 Å from its images. Its size is fixed, as are the atoms at its second boundary, 12.4 Å away. The perfect crystal's cell has 108 sites, and meshes that are about as dense. A learned potential proposed the defect's forms and the hops between them, some of several atoms at once, within about 4.5 Å of the boundary. An optimiser of ours then relaxed on r²SCAN's forces the forms that might be lowest, and the forms and saddles of the lowest routes, aiming at 0.03 eV/Å, on 4 k-points and with a Gaussian smearing of 0.25 eV. Those runs had no spin. Each relaxed hop was traced from end to end, in steps that move no atom by more than about 1 Å, so a short one may have no points but its ends and its top. No frequencies were calculated. Each energy is a single point on 24 k-points, with a search for lower electronic states, extrapolated from a smearing of 0.15 eV. There the program solves a few k-points and interpolates to the rest, and the search's trials take a coarser mesh. The other methods are such single points on r²SCAN's deciding structures, on 24 k-points, scaled to their own volume of Au: PBEsol (360 eV, lengths × 0.9893) and RPBE (360 eV, lengths × 1.0183). Lengths, charges and moments are r²SCAN's. A route is a chain of hops that carries Cu on without end, at least partly along the named direction, and its migration barrier is its highest point over that defect's lowest form. A guest and its vacancy or extra atom travel together, within about half the cell's width, so routes on which they part are left out. Each activation energy counts from the lowest state in its own cell, so where the boundary binds the mover it can have a higher one than the crystal and still carry more. An activation energy adds the cost of forming that defect from the lowest state of Cu in the same cell, with the host's atoms taken from or given to the perfect crystal.", "known_errors": "In random cases without a gap, a second search, twice as hard and on another potential, changed the easiest direction's value by 0.03 eV on average (2% of the mean value), and by over 0.1 eV in 4 of 32, and the other direction's by 0.02 eV on average (1% of the mean value), and by over 0.1 eV in 3 of 32. In tests, mostly of metals' grain boundaries, a new search in a cell of about twice the area changed the easiest direction's value by 0.15 eV on average (8% of the mean value), and by over 0.1 eV in 7 of 12, and the other direction's by 0.13 eV on average (6% of the mean value), and by over 0.1 eV in 3 of 11. One ordered boundary or interface at 0 K isn't a real one, which is more disordered and has many routes.", "lab_check": "This sort missed its lab check, of activation energies in metals. Differences between guests in one metal were off by 0.41 eV, or 148% of their measured size. Differences between metals' self-diffusion were off by 0.50 eV, or 54% of their measured size. Most guests' measurements are of the triple product, which includes segregation, and were compared with the route's top over the guest in the perfect crystal. The median of three of our higher-energy boundaries stood for a polycrystal. Each was taken in its easiest direction, though a real polycrystal needs the harder ones too.", "clean_boundary": {"method": "r²SCAN", "crystal": "fcc", "sigma": 7, "disorientation_deg": 38.21, "energy_J_m2": 0.347, "excess_volume_A": 0.29, "work_of_separation_J_m2": 1.75, "roomiest_hole_radius_A": 2.3, "roomiest_hole_radius_in_the_bulk_A": 2.06, "repeat_in_coincidence_cells": 1, "found_by": "A search of 2,826 trials on interatomic potentials, ranked by the learned PET-MAD, varied the grains' slide, the boundary's number of atoms and its repeat, at the crystal's composition. r²SCAN relaxed the lowest candidates, and this is the lowest of those that ended soundly, or the simplest that ties with it."}, "doubts": ["Some of these results are doubtful; see the notes after them."], "in_the_perfect_crystal": [{"defect": "Cu on a site", "searched": {"PET-MAD": {"starts": 5, "forms": 1}, "r²SCAN": {"forms": 1}}, "forms": [{"form": "A", "Cu": {"neighbours_A": {"Au": [2.86, 2.86, 2.86, 2.86, 2.86, 2.86, 2.86, 2.86, 2.86, 2.86, 2.86, 2.86]}, "next_atom_beyond_those_A": 4.13, "Voronoi_volume_A3": 16.6, "from_the_nearest_Au_site_A": 0.0, "Bader_charge_e": 0.44}, "over_the_lowest_form_eV": {"r²SCAN": 0.0}}], "lowest_form_over_the_lowest_state_of_Cu_here_eV": {"r²SCAN": 0.0, "PBEsol": 0.0, "RPBE": 0.0}}, {"defect": "Cu in place of Au, with one Au vacancy", "searched": {"PET-MAD": {"starts": 20, "forms": 4, "paths": 6}, "r²SCAN": {"forms": 4, "paths": 2}}, "forms": [{"form": "A", "Cu": {"neighbours_A": {"Au": [2.84, 2.84, 2.84, 2.84, 2.84, 2.84, 2.84, 2.85, 2.88, 2.88, 2.88, 2.89]}, "next_atom_beyond_those_A": 4.13, "Voronoi_volume_A3": 16.5, "from_the_nearest_Au_site_A": 0.04, "Bader_charge_e": 0.44}, "emptiest_Au_site_before_it_was_emptied": {"neighbours_A": {"Au": [2.92, 2.92, 2.92, 2.92, 2.92, 2.92, 2.92, 2.92, 2.92, 2.92, 2.92, 2.92]}, "next_atom_beyond_those_A": 4.12, "Voronoi_volume_A3": 17.5}, "nearest_atom_to_that_site_now_A": 2.84, "Cu_to_that_A": 4.08, "over_the_lowest_form_eV": {"r²SCAN": 0.0}}, {"form": "B", "Cu": {"neighbours_A": {"Au": [2.85, 2.85, 2.85, 2.86, 2.86, 2.86, 2.86, 2.86, 2.86, 2.86, 2.87, 2.94]}, "next_atom_beyond_those_A": 4.12, "Voronoi_volume_A3": 16.6, "from_the_nearest_Au_site_A": 0.0, "Bader_charge_e": 0.44}, "emptiest_Au_site_before_it_was_emptied": {"neighbours_A": {"Au": [2.92, 2.92, 2.92, 2.92, 2.92, 2.92, 2.92, 2.92, 2.92, 2.92, 2.92, 2.92]}, "next_atom_beyond_those_A": 4.12, "Voronoi_volume_A3": 17.5}, "nearest_atom_to_that_site_now_A": 2.85, "Cu_to_that_A": 5.84, "over_the_lowest_form_eV": {"r²SCAN": 0.03}}, {"form": "C", "Cu": {"neighbours_A": {"Au": [2.81, 2.81, 2.81, 2.81, 2.84, 2.84, 2.85, 2.85, 2.85, 2.85, 2.86]}, "next_atom_beyond_those_A": 4.1, "Voronoi_volume_A3": 17.1, "from_the_nearest_Au_site_A": 0.02, "Bader_charge_e": 0.43}, "emptiest_Au_site_before_it_was_emptied": {"neighbours_A": {"Au": [2.92, 2.92, 2.92, 2.92, 2.92, 2.92, 2.92, 2.92, 2.92, 2.92, 2.92, 2.92]}, "next_atom_beyond_those_A": 4.12, "Voronoi_volume_A3": 17.5}, "nearest_atom_to_that_site_now_A": 2.79, "Cu_to_that_A": 2.93, "over_the_lowest_form_eV": {"r²SCAN": 0.08}}], "lowest_form_over_the_lowest_state_of_Cu_here_eV": {"r²SCAN": 0.42, "PBEsol": 0.6, "RPBE": 0.3}, "main_hops": [{"hop": 1, "between_forms": ["C", "C"], "atoms_that_move_A": [["Au", 2.66]], "Au_at_the_top": {"neighbours_A": {"Cu": [2.55], "Au": [2.66, 2.69, 2.76, 2.94, 2.94]}, "next_atom_beyond_those_A": 3.3, "Voronoi_volume_A3": 21.3, "Bader_charge_e": -0.07}, "top_over_its_two_ends_eV": {"r²SCAN": [0.35, 0.35]}, "top_over_the_lowest_form_eV": {"r²SCAN": 0.44}}, {"hop": 2, "between_forms": ["C", "C"], "atoms_that_move_A": [["Cu", 2.95]], "Cu_at_the_top": {"neighbours_A": {"Au": [2.55, 2.55, 2.55, 2.56, 3.09, 3.09, 3.11, 3.11]}, "next_atom_beyond_those_A": 3.8, "Voronoi_volume_A3": 20.4, "Bader_charge_e": 0.42}, "top_over_its_two_ends_eV": {"r²SCAN": [0.44, 0.44]}, "top_over_the_lowest_form_eV": {"r²SCAN": 0.52}}], "lowest_route_in_any_direction": {"hops_in_a_repeat": 4, "repeat_A": 2.91, "highest_hop": 2, "migration_barrier_eV": {"r²SCAN": 0.52, "PBEsol": 0.64, "RPBE": 0.49}}}, {"defect": "Cu as an interstitial, or on a site beside an interstitial Au atom", "not_calculated": "The learned potential put this defect's forms, and any routes that it found, over 1 eV above another's."}], "at_the_boundary": [{"defect": "Cu on a site", "searched": {"PET-MAD": {"starts": 24, "forms": 8}, "r²SCAN": {"forms": 3}}, "forms": [{"form": "A", "Cu": {"height_A": 0.68, "neighbours_A": {"Au": [2.6, 2.65, 2.65, 2.67, 2.69, 2.7, 2.71, 2.72, 2.77]}, "next_atom_beyond_those_A": 3.77, "Voronoi_volume_A3": 15.6, "from_the_nearest_Au_site_A": 0.11, "Bader_charge_e": 0.39}, "over_the_lowest_form_eV": {"r²SCAN": 0.0}}, {"form": "B", "Cu": {"height_A": 3.25, "neighbours_A": {"Au": [2.73, 2.78, 2.8, 2.81, 2.82, 2.82, 2.83, 2.84, 2.87, 2.89, 2.92, 3.09]}, "next_atom_beyond_those_A": 4.06, "Voronoi_volume_A3": 16.3, "from_the_nearest_Au_site_A": 0.02, "Bader_charge_e": 0.44}, "over_the_lowest_form_eV": {"r²SCAN": 0.07}}, {"form": "C", "Cu": {"height_A": 1.25, "neighbours_A": {"Au": [2.58, 2.66, 2.67, 2.68, 2.69, 2.71, 2.77, 2.82, 3.17, 3.27]}, "next_atom_beyond_those_A": 3.83, "Voronoi_volume_A3": 16.8, "from_the_nearest_Au_site_A": 0.31, "Bader_charge_e": 0.41}, "over_the_lowest_form_eV": {"r²SCAN": 0.11}}], "lowest_form_over_the_lowest_state_of_Cu_here_eV": {"r²SCAN": 0.0, "PBEsol": 0.0, "RPBE": 0.0}}, {"defect": "Cu in place of Au, with one Au vacancy", "searched": {"PET-MAD": {"starts": 283, "forms": 260, "paths": 536}, "r²SCAN": {"forms": 20, "paths": 13, "further_tops_looked_at": 19}}, "forms": [{"form": "A", "Cu": {"height_A": 0.65, "neighbours_A": {"Au": [2.64, 2.65, 2.66, 2.67, 2.68, 2.69, 2.72, 2.73, 2.73]}, "next_atom_beyond_those_A": 3.64, "Voronoi_volume_A3": 15.7, "from_the_nearest_Au_site_A": 0.18, "Bader_charge_e": 0.39}, "emptiest_Au_site_before_it_was_emptied": {"height_A": 0.6, "neighbours_A": {"Au": [2.72, 2.79, 2.79, 2.8, 2.82, 2.82, 2.82, 2.84, 2.91]}, "next_atom_beyond_those_A": 3.77, "Voronoi_volume_A3": 18.0}, "nearest_atom_to_that_site_now_A": 1.83, "Cu_to_that_A": 3.93, "host_atoms_well_off_their_sites": 1, "over_the_lowest_form_eV": {"r²SCAN": 0.0}}, {"form": "B", "Cu": {"height_A": 0.68, "neighbours_A": {"Au": [2.6, 2.66, 2.67, 2.68, 2.68, 2.68, 2.73, 2.75, 2.81]}, "next_atom_beyond_those_A": 3.58, "Voronoi_volume_A3": 15.8, "from_the_nearest_Au_site_A": 0.15, "Bader_charge_e": 0.39}, "emptiest_Au_site_before_it_was_emptied": {"height_A": 0.6, "neighbours_A": {"Au": [2.72, 2.79, 2.79, 2.8, 2.82, 2.82, 2.82, 2.84, 2.91]}, "next_atom_beyond_those_A": 3.77, "Voronoi_volume_A3": 18.0}, "nearest_atom_to_that_site_now_A": 1.85, "Cu_to_that_A": 5.17, "host_atoms_well_off_their_sites": 1, "over_the_lowest_form_eV": {"r²SCAN": 0.01}}, {"form": "C", "Cu": {"height_A": 3.23, "neighbours_A": {"Au": [2.73, 2.76, 2.77, 2.8, 2.8, 2.8, 2.81, 2.81, 2.88, 2.9, 2.95, 3.23]}, "next_atom_beyond_those_A": 4.03, "Voronoi_volume_A3": 16.2, "from_the_nearest_Au_site_A": 0.06, "Bader_charge_e": 0.43}, "emptiest_Au_site_before_it_was_emptied": {"height_A": 0.6, "neighbours_A": {"Au": [2.72, 2.79, 2.79, 2.8, 2.82, 2.82, 2.82, 2.84, 2.91]}, "next_atom_beyond_those_A": 3.77, "Voronoi_volume_A3": 18.0}, "nearest_atom_to_that_site_now_A": 1.82, "Cu_to_that_A": 5.4, "host_atoms_well_off_their_sites": 1, "over_the_lowest_form_eV": {"r²SCAN": 0.06}}, {"form": "D", "Cu": {"height_A": 0.62, "neighbours_A": {"Au": [2.63, 2.66, 2.66, 2.67, 2.68, 2.71, 2.74, 2.77, 2.82]}, "next_atom_beyond_those_A": 3.77, "Voronoi_volume_A3": 16.0, "from_the_nearest_Au_site_A": 0.2, "Bader_charge_e": 0.4}, "emptiest_Au_site_before_it_was_emptied": {"height_A": 0.6, "neighbours_A": {"Au": [2.72, 2.79, 2.79, 2.8, 2.82, 2.82, 2.82, 2.84, 2.91]}, "next_atom_beyond_those_A": 3.77, "Voronoi_volume_A3": 18.0}, "nearest_atom_to_that_site_now_A": 2.03, "Cu_to_that_A": 4.58, "over_the_lowest_form_eV": {"r²SCAN": 0.07}}, {"form": "E", "Cu": {"height_A": 1.13, "neighbours_A": {"Au": [2.64, 2.67, 2.69, 2.71, 2.72, 2.72, 2.75, 2.82, 3.0]}, "next_atom_beyond_those_A": 3.56, "Voronoi_volume_A3": 16.8, "from_the_nearest_Au_site_A": 0.2, "Bader_charge_e": 0.4}, "emptiest_Au_site_before_it_was_emptied": {"height_A": 0.6, "neighbours_A": {"Au": [2.72, 2.79, 2.79, 2.8, 2.82, 2.82, 2.82, 2.84, 2.91]}, "next_atom_beyond_those_A": 3.77, "Voronoi_volume_A3": 18.0}, "nearest_atom_to_that_site_now_A": 1.82, "Cu_to_that_A": 2.95, "host_atoms_well_off_their_sites": 1, "over_the_lowest_form_eV": {"r²SCAN": 0.25}}, {"form": "F", "Cu": {"height_A": 1.07, "neighbours_A": {"Au": [2.59, 2.67, 2.71, 2.74, 2.76, 2.84, 2.91, 2.96, 3.01]}, "next_atom_beyond_those_A": 3.46, "Voronoi_volume_A3": 18.0, "from_the_nearest_Au_site_A": 0.11, "Bader_charge_e": 0.42}, "emptiest_Au_site_before_it_was_emptied": {"height_A": 0.6, "neighbours_A": {"Au": [2.72, 2.79, 2.79, 2.8, 2.82, 2.82, 2.82, 2.84, 2.91]}, "next_atom_beyond_those_A": 3.77, "Voronoi_volume_A3": 18.0}, "nearest_atom_to_that_site_now_A": 1.86, "Cu_to_that_A": 2.8, "host_atoms_well_off_their_sites": 1, "over_the_lowest_form_eV": {"r²SCAN": 0.3}}, {"form": "G", "Cu": {"height_A": 0.58, "neighbours_A": {"Au": [2.64, 2.64, 2.64, 2.65, 2.67, 2.77, 2.82, 2.91, 3.02]}, "next_atom_beyond_those_A": 3.65, "Voronoi_volume_A3": 17.6, "from_the_nearest_Au_site_A": 0.36, "Bader_charge_e": 0.41}, "emptiest_Au_site_before_it_was_emptied": {"height_A": 1.0, "neighbours_A": {"Au": [2.72, 2.79, 2.8, 2.87, 2.87, 2.88, 2.9, 2.99, 3.0, 3.15]}, "next_atom_beyond_those_A": 3.52, "Voronoi_volume_A3": 18.9}, "nearest_atom_to_that_site_now_A": 2.26, "Cu_to_that_A": 2.56, "over_the_lowest_form_eV": {"r²SCAN": 0.3}}], "lowest_form_over_the_lowest_state_of_Cu_here_eV": {"r²SCAN": 0.33, "PBEsol": 0.38, "RPBE": 0.24}, "main_hops": [{"hop": 1, "between_forms": ["one that isn't listed", "one that isn't listed"], "atoms_that_move_A": [["Au", 2.21], ["Au", 0.95]], "Au_at_the_top": {"height_A": 0.56, "neighbours_A": {"Au": [2.68, 2.73, 2.76, 2.79, 2.82, 2.95, 3.19, 3.31]}, "next_atom_beyond_those_A": 3.38, "Voronoi_volume_A3": 21.0, "Bader_charge_e": -0.01}, "top_over_the_lowest_form_eV": {"r²SCAN": 0.36}}, {"hop": 2, "between_forms": ["one that isn't listed", "one that isn't listed"], "atoms_that_move_A": [["Au", 2.39], ["Cu", 1.2]], "Cu_at_the_top": {"height_A": 0.31, "neighbours_A": {"Au": [2.7, 2.71, 2.73, 2.74, 2.77, 2.84, 2.84, 2.86, 2.93]}, "next_atom_beyond_those_A": 3.31, "Voronoi_volume_A3": 18.0, "Bader_charge_e": 0.43}, "top_over_the_lowest_form_eV": {"r²SCAN": 0.38}}, {"hop": 3, "between_forms": ["one that isn't listed", "one that isn't listed"], "atoms_that_move_A": [["Cu", 1.76]], "Cu_at_the_top": {"height_A": 0.26, "neighbours_A": {"Au": [2.63, 2.64, 2.67, 2.68, 2.7, 2.72]}, "next_atom_beyond_those_A": 3.04, "Voronoi_volume_A3": 19.3, "Bader_charge_e": 0.42}, "top_over_the_lowest_form_eV": {"r²SCAN": 0.4}}, {"hop": 4, "between_forms": ["G", "F"], "atoms_that_move_A": [["Cu", 2.57]], "Cu_at_the_top": {"height_A": 0.62, "neighbours_A": {"Au": [2.55, 2.59, 2.62, 2.63, 2.63]}, "next_atom_beyond_those_A": 3.09, "Voronoi_volume_A3": 19.2, "Bader_charge_e": 0.41}, "top_over_its_two_ends_eV": {"r²SCAN": [0.13, 0.14]}, "top_over_the_lowest_form_eV": {"r²SCAN": 0.44}}, {"hop": 5, "between_forms": ["one that isn't listed", "E"], "atoms_that_move_A": [["Au", 2.23], ["Au", 2.22], ["Au", 0.94]], "Au_at_the_top": {"height_A": 1.6, "neighbours_A": {"Au": [2.78, 2.78, 2.8, 2.82, 2.87, 3.0, 3.08, 3.21, 3.35, 3.46, 3.48], "Cu": [2.99]}, "next_atom_beyond_those_A": 3.88, "Voronoi_volume_A3": 20.0, "Bader_charge_e": -0.01}, "top_over_the_lowest_form_eV": {"r²SCAN": 0.45}}, {"hop": 6, "between_forms": ["E", "D"], "atoms_that_move_A": [["Cu", 2.77], ["Au", 2.0]], "Cu_at_the_top": {"height_A": 0.85, "neighbours_A": {"Au": [2.56, 2.58, 2.63, 2.67, 2.76, 2.81, 2.95, 3.11]}, "next_atom_beyond_those_A": 3.44, "Voronoi_volume_A3": 18.1, "Bader_charge_e": 0.41}, "top": "A saddle that converged only to 0.11 eV/Å.", "top_over_its_two_ends_eV": {"r²SCAN": [0.25, 0.43]}, "top_over_the_lowest_form_eV": {"r²SCAN": 0.5}}], "lowest_route_along_[-111]": {"hops_in_a_repeat": 22, "repeat_A": {"[-111]": 7.14, "[1-45]": 0.0}, "highest_hop": 4, "migration_barrier_eV": {"r²SCAN": 0.44, "PBEsol": 0.52, "RPBE": 0.35}}, "lowest_route_along_[1-45]": {"hops_in_a_repeat": 7, "repeat_A": {"[-111]": 2.38, "[1-45]": 4.46}, "highest_hop": 6, "migration_barrier_eV": {"r²SCAN": 0.5, "PBEsol": 0.59, "RPBE": 0.41}}}, {"defect": "Cu as an interstitial, or on a site beside an interstitial Au atom", "searched": {"PET-MAD": {"starts": 168, "forms": 30, "paths": 329}, "r²SCAN": {"forms": 4, "paths": 4, "further_tops_looked_at": 9}}, "forms": [{"form": "A", "Cu": {"height_A": 0.58, "neighbours_A": {"Au": [2.52, 2.52, 2.57, 2.57, 2.6, 2.63, 2.69, 2.69, 2.75]}, "next_atom_beyond_those_A": 3.45, "Voronoi_volume_A3": 14.3, "from_the_nearest_Au_site_A": 2.23, "Bader_charge_e": 0.38}, "over_the_lowest_form_eV": {"r²SCAN": 0.0}}, {"form": "B", "Cu": {"height_A": 2.42, "neighbours_A": {"Au": [2.54, 2.59, 2.67, 2.7, 2.74, 2.81, 2.83, 2.86, 2.94]}, "next_atom_beyond_those_A": 3.22, "Voronoi_volume_A3": 16.4, "from_the_nearest_Au_site_A": 0.48, "Bader_charge_e": 0.42}, "Au_atom_farthest_off_a_site": {"height_A": 0.71, "neighbours_A": {"Cu": [2.54], "Au": [2.66, 2.67, 2.73, 2.73, 2.74, 2.82, 2.89, 3.09, 3.13, 3.31]}, "next_atom_beyond_those_A": 4.04, "Voronoi_volume_A3": 16.2, "from_the_nearest_Au_site_A": 2.1}, "Cu_to_that_A": 2.54, "host_atoms_well_off_their_sites": 1, "over_the_lowest_form_eV": {"r²SCAN": 0.47}}, {"form": "C", "Cu": {"height_A": 1.34, "neighbours_A": {"Au": [2.6, 2.62, 2.65, 2.71, 2.73, 2.74, 2.78, 2.84, 2.98, 3.02]}, "next_atom_beyond_those_A": 3.5, "Voronoi_volume_A3": 16.3, "from_the_nearest_Au_site_A": 0.39, "Bader_charge_e": 0.41}, "Au_atom_farthest_off_a_site": {"height_A": 0.53, "neighbours_A": {"Cu": [2.6], "Au": [2.65, 2.66, 2.7, 2.71, 2.72, 2.74, 2.83, 2.84]}, "next_atom_beyond_those_A": 3.52, "Voronoi_volume_A3": 16.0, "from_the_nearest_Au_site_A": 2.22}, "Cu_to_that_A": 2.6, "host_atoms_well_off_their_sites": 1, "over_the_lowest_form_eV": {"r²SCAN": 0.51}}, {"form": "D", "Cu": {"height_A": 2.03, "neighbours_A": {"Au": [2.65, 2.74, 2.78, 2.79, 2.85, 2.85, 2.86, 2.9, 2.9, 2.91, 3.2, 3.47]}, "next_atom_beyond_those_A": 3.83, "Voronoi_volume_A3": 17.3, "from_the_nearest_Au_site_A": 0.26, "Bader_charge_e": 0.44}, "Au_atom_farthest_off_a_site": {"height_A": 0.62, "neighbours_A": {"Au": [2.65, 2.65, 2.7, 2.71, 2.77, 2.77, 2.78, 2.8, 2.92]}, "next_atom_beyond_those_A": 3.28, "Voronoi_volume_A3": 16.4, "from_the_nearest_Au_site_A": 2.13}, "Cu_to_that_A": 5.36, "host_atoms_well_off_their_sites": 1, "over_the_lowest_form_eV": {"r²SCAN": 0.7}}], "lowest_form_over_the_lowest_state_of_Cu_here_eV": {"r²SCAN": 0.1, "PBEsol": 0.16, "RPBE": 0.08}, "main_hops": [{"hop": 1, "between_forms": ["A", "C"], "atoms_that_move_A": [["Cu", 2.52], ["Au", 2.49]], "Cu_at_the_top": {"height_A": 1.04, "neighbours_A": {"Au": [2.5, 2.51, 2.56, 2.62, 2.68, 2.69, 3.05, 3.09]}, "next_atom_beyond_those_A": 3.52, "Voronoi_volume_A3": 17.1, "Bader_charge_e": 0.4}, "top_over_its_two_ends_eV": {"r²SCAN": [0.74, 0.23]}, "top_over_the_lowest_form_eV": {"r²SCAN": 0.74}}, {"hop": 2, "between_forms": ["B", "C"], "atoms_that_move_A": [["Cu", 2.77], ["Au", 2.34], ["Au", 2.18]], "Cu_at_the_top": {"height_A": 1.83, "neighbours_A": {"Au": [2.51, 2.52, 2.61, 2.65, 2.69, 2.75, 2.85, 2.86, 2.96]}, "next_atom_beyond_those_A": 3.51, "Voronoi_volume_A3": 16.1, "Bader_charge_e": 0.4}, "top_over_its_two_ends_eV": {"r²SCAN": [0.32, 0.28]}, "top_over_the_lowest_form_eV": {"r²SCAN": 0.79}}, {"hop": 3, "between_forms": ["A", "D"], "atoms_that_move_A": [["Au", 2.41], ["Cu", 2.4], ["Au", 2.17]], "Cu_at_the_top": {"height_A": 1.08, "neighbours_A": {"Au": [2.58, 2.61, 2.65, 2.65, 2.71, 2.72, 2.8, 2.82, 3.0]}, "next_atom_beyond_those_A": 3.45, "Voronoi_volume_A3": 17.0, "Bader_charge_e": 0.42}, "top_over_its_two_ends_eV": {"r²SCAN": [0.8, 0.1]}, "top_over_the_lowest_form_eV": {"r²SCAN": 0.8}}, {"hop": 4, "between_forms": ["D", "B"], "atoms_that_move_A": [["Au", 2.61], ["Au", 2.34], ["Au", 2.3]], "Au_at_the_top": {"height_A": 0.48, "neighbours_A": {"Au": [2.69, 2.72, 2.78, 2.86, 2.97, 3.01, 3.07, 3.17, 3.24, 3.34, 3.34, 3.45], "Cu": [2.89]}, "next_atom_beyond_those_A": 3.88, "Voronoi_volume_A3": 18.9, "Bader_charge_e": -0.02}, "top_over_its_two_ends_eV": {"r²SCAN": [0.12, 0.35]}, "top_over_the_lowest_form_eV": {"r²SCAN": 0.82}}], "lowest_route_along_[-111]": {"highest_hop": 4, "migration_barrier_eV": {"r²SCAN": 0.82, "PBEsol": 1.02, "RPBE": 0.7}}, "lowest_route_along_[1-45]": {"highest_hop": 4, "migration_barrier_eV": {"r²SCAN": 0.82, "PBEsol": 1.02, "RPBE": 0.7}}}], "result": {"in the perfect crystal": {"carried_in_r²SCAN_by": "Cu in place of Au, with one Au vacancy", "activation_energy_eV": {"r²SCAN": 0.94, "PBEsol": 1.25, "RPBE": 0.79}}, "along [-111]": {"carried_in_r²SCAN_by": "Cu in place of Au, with one Au vacancy", "activation_energy_eV": {"r²SCAN": 0.77, "PBEsol": 0.9, "RPBE": 0.59}}, "along [1-45]": {"carried_in_r²SCAN_by": "Cu in place of Au, with one Au vacancy", "activation_energy_eV": {"r²SCAN": 0.83, "PBEsol": 0.97, "RPBE": 0.65}}, "segregation_energy_eV_negative_if_bound": {"r²SCAN": -0.1, "PBEsol": -0.14, "RPBE": -0.06}, "easiest_top_over_the_lowest_state_in_the_perfect_crystal_eV": {"r²SCAN": 0.67, "PBEsol": 0.76, "RPBE": 0.54}, "easiest_direction_less_the_perfect_crystal_eV": {"r²SCAN": -0.17, "PBEsol": -0.35, "RPBE": -0.19}, "agreement": "The methods agree on the sign. In r²SCAN, PBEsol and RPBE the activation energy is lower along the boundary. They span 0.18 eV, or 51% of the largest.", "with_the_segregation_energy_counted": {"about": "That difference plus the segregation energy is the change in the activation energy of the flux of Cu, while it's dilute and in equilibrium with the perfect crystal. A strongly bound one soon fills its sites, and then gains less.", "easiest_direction_less_the_perfect_crystal_eV": {"r²SCAN": -0.27, "PBEsol": -0.49, "RPBE": -0.25}, "agreement": "The methods agree on the sign. In r²SCAN, PBEsol and RPBE that flux has a lower activation energy along the boundary. They span 0.24 eV, or 49% of the largest."}, "log10_rates": {"about": "The common logarithm of (kT/h) exp(−E/kT), per second, with that activation energy as E. The prefactor is assumed, and entropies and correlation are left out, so it may be off by a few powers of ten.", "at_100_C": {"easiest direction": {"r²SCAN": 2.5, "PBEsol": 0.7, "RPBE": 4.9, "spread": 4.2}, "perfect crystal": {"r²SCAN": 0.2, "PBEsol": -4.0, "RPBE": 2.2, "spread": 6.2}}, "at_400_C": {"easiest direction": {"r²SCAN": 7.4, "PBEsol": 6.4, "RPBE": 8.7, "spread": 2.3}, "perfect crystal": {"r²SCAN": 6.1, "PBEsol": 3.8, "RPBE": 7.2, "spread": 3.4}}}}, "structures": {"of": "Cu in place of Au, with one Au vacancy, at the boundary, relaxed in r²SCAN", "cell_A": [[9.5251, -4.4549, 0.0], [2.3813, 8.9099, 0.0], [0.0, 0.0, 24.8377]], "boundary_at_z_A": 12.42, "symbols": "Au Au Au Au Au Au Au Au Au Au Au Au Au Au Au Au Au Au Au Au Au Au Au Au Au Au Au Au Au Au Au Au Au Au Au Au Au Au Au Au Au Au Au Au Au Au Au Au Au Au Au Au Au Au Au Au Au Au Au Au Au Au Au Au Au Au Au Au Au Au Au Au Au Au Au Au Au Au Au Au Au Au Au Au Au Au Au Au Au Au Au Au Au Au Au Au Au Au Au Au Au Au Au Au Au Au Au Au Au Au Au Au Au Au Au Au Au Au Au Au Au Au Au Au Au Au Au Au Au Au Cu", "lowest_form_A": [[4.02, 5.6, 0.6], [1.84, 7.3, 1.0], [1.71, 4.18, 1.45], [-1.86, 4.18, 23.39], [0.65, 2.84, 23.84], [0.44, 5.6, 24.24], [11.16, 5.6, 0.6], [8.98, 7.3, 1.0], [8.85, 4.18, 1.45], [5.28, 4.18, 23.39], [7.79, 2.84, 23.84], [7.59, 5.6, 24.24], [8.78, 10.05, 0.6], [6.6, 11.75, 1.0], [6.47, 8.64, 1.45], [2.9, 8.64, 23.39], [5.41, 7.3, 23.84], [5.21, 10.05, 24.24], [-0.59, 5.86, 2.02], [-0.58, 3.07, 2.67], [4.18, 4.63, 3.26], [1.79, 6.19, 3.71], [1.81, 3.34, 4.28], [-0.56, 4.95, 4.87], [-0.59, 2.1, 5.44], [1.8, 8.12, 5.98], [1.79, 5.28, 6.52], [1.81, 2.41, 7.06], [-0.6, 4.0, 7.69], [4.17, 5.61, 8.18], [1.82, 7.21, 8.78], [1.81, 4.3, 9.25], [-0.58, 5.92, 9.82], [-0.42, 3.2, 10.71], [4.25, 4.73, 10.95], [1.74, 6.04, 11.48], [0.42, 1.86, 13.14], [0.59, 4.65, 13.67], [2.92, 3.04, 14.26], [2.91, 5.84, 14.98], [-1.77, 4.27, 15.46], [0.58, 2.74, 15.96], [0.56, 5.56, 16.61], [2.93, 3.98, 17.18], [2.95, 6.85, 17.76], [0.59, 0.82, 18.31], [0.58, 3.66, 18.83], [0.58, 6.53, 19.39], [2.98, 4.95, 19.97], [-1.78, 3.34, 20.52], [0.59, 1.73, 21.12], [0.6, 4.63, 21.57], [2.98, 3.07, 22.17], [2.98, 5.86, 22.81], [6.55, 5.86, 2.03], [6.56, 3.06, 2.67], [11.33, 4.63, 3.26], [8.94, 6.19, 3.71], [8.95, 3.34, 4.29], [6.58, 4.96, 4.87], [6.56, 2.08, 5.44], [8.96, 8.12, 6.01], [8.95, 5.3, 6.51], [8.96, 2.4, 7.05], [6.56, 3.98, 7.63], [11.33, 5.64, 8.17], [9.02, 7.21, 8.95], [8.97, 4.37, 9.21], [6.62, 5.85, 9.79], [6.6, 3.06, 10.46], [11.36, 4.79, 10.88], [9.36, 6.44, 12.14], [9.1, 3.48, 11.83], [5.5, 3.36, 13.02], [7.7, 1.6, 13.32], [7.74, 4.76, 13.89], [10.08, 3.0, 14.41], [10.12, 5.89, 14.89], [5.3, 4.33, 15.63], [7.7, 2.71, 16.05], [7.72, 5.59, 16.66], [10.08, 3.98, 17.18], [10.13, 6.85, 17.7], [7.73, 0.8, 18.3], [7.73, 3.65, 18.86], [7.74, 6.54, 19.4], [10.13, 4.95, 19.95], [5.36, 3.34, 20.55], [7.73, 1.73, 21.13], [7.75, 4.63, 21.57], [10.13, 3.07, 22.16], [10.13, 5.86, 22.81], [4.17, 10.31, 2.02], [4.18, 7.52, 2.68], [8.94, 9.09, 3.27], [6.56, 10.65, 3.71], [6.58, 7.8, 4.29], [4.2, 9.41, 4.87], [4.18, 6.54, 5.44], [6.56, 12.58, 5.98], [6.57, 9.73, 6.51], [6.59, 6.86, 7.06], [4.17, 8.46, 7.64], [8.94, 10.04, 8.21], [6.58, 11.64, 8.78], [6.57, 8.75, 9.22], [4.18, 10.37, 9.86], [4.23, 7.54, 10.47], [9.1, 9.17, 11.08], [6.44, 10.54, 11.49], [6.85, 7.72, 11.81], [3.04, 7.91, 13.0], [5.21, 6.16, 13.35], [5.41, 9.17, 13.82], [7.78, 7.54, 14.41], [7.72, 10.31, 15.01], [2.94, 8.82, 15.6], [5.32, 7.21, 16.07], [5.34, 10.06, 16.62], [7.73, 8.43, 17.19], [7.72, 11.31, 17.77], [5.34, 5.28, 18.34], [5.35, 8.12, 18.85], [5.34, 10.99, 19.4], [7.75, 9.41, 19.96], [2.98, 7.8, 20.54], [5.36, 6.19, 21.13], [5.36, 9.08, 21.57], [7.75, 7.52, 22.17], [7.74, 10.31, 22.81], [2.08, 3.39, 11.77]], "top_of_the_easiest_route_A": [[4.02, 5.6, 0.6], [1.84, 7.3, 1.0], [1.71, 4.18, 1.45], [-1.86, 4.18, 23.39], [0.65, 2.84, 23.84], [0.44, 5.6, 24.24], [11.16, 5.6, 0.6], [8.98, 7.3, 1.0], [8.85, 4.18, 1.45], [5.28, 4.18, 23.39], [7.79, 2.84, 23.84], [7.59, 5.6, 24.24], [8.78, 10.05, 0.6], [6.6, 11.75, 1.0], [6.47, 8.64, 1.45], [2.9, 8.64, 23.39], [5.41, 7.3, 23.84], [5.21, 10.05, 24.24], [-0.59, 5.86, 2.02], [-0.58, 3.07, 2.67], [4.17, 4.63, 3.26], [1.8, 6.19, 3.7], [1.81, 3.34, 4.3], [-0.56, 4.96, 4.86], [-0.57, 2.09, 5.43], [1.8, 8.12, 5.98], [1.81, 5.26, 6.53], [1.84, 2.41, 7.09], [-0.55, 3.99, 7.64], [4.17, 5.6, 8.18], [1.83, 7.16, 8.78], [1.84, 4.23, 9.36], [-0.54, 5.85, 9.79], [-0.51, 3.1, 10.49], [4.28, 4.81, 10.96], [1.78, 5.97, 11.52], [-1.69, 3.34, 13.02], [0.75, 1.9, 12.9], [0.67, 4.69, 13.75], [2.94, 3.11, 14.4], [2.94, 5.9, 14.99], [-1.82, 4.3, 15.63], [0.56, 2.74, 15.98], [0.57, 5.57, 16.64], [2.93, 3.99, 17.2], [2.97, 6.85, 17.77], [0.58, 0.82, 18.32], [0.58, 3.66, 18.85], [0.58, 6.54, 19.4], [2.98, 4.95, 19.97], [-1.78, 3.34, 20.55], [0.59, 1.73, 21.13], [0.6, 4.63, 21.58], [2.98, 3.07, 22.17], [2.98, 5.86, 22.81], [6.55, 5.86, 2.02], [6.56, 3.07, 2.66], [11.33, 4.64, 3.26], [8.94, 6.2, 3.7], [8.96, 3.34, 4.27], [6.57, 4.96, 4.84], [6.56, 2.09, 5.42], [8.96, 8.14, 5.98], [8.94, 5.29, 6.47], [8.96, 2.41, 7.03], [6.54, 4.01, 7.61], [11.33, 5.61, 8.14], [8.97, 7.24, 8.75], [8.96, 4.33, 9.15], [6.58, 5.94, 9.75], [6.62, 3.13, 10.44], [11.38, 4.75, 10.87], [8.85, 6.1, 11.42], [9.17, 3.33, 11.8], [5.34, 3.18, 12.89], [7.65, 1.67, 13.35], [7.75, 4.69, 13.81], [10.1, 3.03, 14.41], [10.12, 5.82, 14.96], [5.33, 4.3, 15.56], [7.71, 2.73, 16.07], [7.71, 5.58, 16.63], [10.09, 3.98, 17.2], [10.11, 6.84, 17.76], [7.72, 0.81, 18.34], [7.72, 3.66, 18.86], [7.72, 6.53, 19.4], [10.13, 4.95, 19.97], [5.36, 3.35, 20.55], [7.73, 1.73, 21.13], [7.74, 4.63, 21.58], [10.13, 3.07, 22.17], [10.12, 5.86, 22.81], [4.17, 10.31, 2.02], [4.18, 7.52, 2.67], [8.95, 9.09, 3.26], [6.56, 10.65, 3.71], [6.57, 7.8, 4.28], [4.2, 9.41, 4.87], [4.17, 6.54, 5.43], [6.56, 12.58, 5.98], [6.57, 9.75, 6.51], [6.57, 6.89, 7.02], [4.18, 8.46, 7.64], [8.95, 10.1, 8.18], [6.59, 11.65, 8.92], [6.59, 8.85, 9.24], [4.23, 10.36, 9.91], [4.23, 7.58, 10.44], [9.02, 9.26, 10.95], [6.74, 7.93, 11.82], [3.07, 7.9, 12.99], [5.28, 6.11, 13.32], [5.37, 9.27, 13.81], [7.69, 7.48, 14.4], [7.7, 10.29, 15.02], [2.96, 8.82, 15.6], [5.32, 7.2, 16.04], [5.32, 10.05, 16.65], [7.7, 8.43, 17.22], [7.72, 11.32, 17.77], [5.34, 5.26, 18.31], [5.34, 8.11, 18.86], [5.34, 10.99, 19.41], [7.74, 9.41, 19.98], [2.98, 7.8, 20.55], [5.35, 6.19, 21.13], [5.36, 9.09, 21.58], [7.74, 7.52, 22.17], [7.74, 10.31, 22.81], [2.99, 2.73, 11.8]]}, "notes_on_the_results": {"doubts": ["For Cu as an interstitial, or on a site beside an interstitial Au atom, at the boundary: its highest hop along [-111] moves 3 atoms at once, by 7.2 Å in all, in a cell only 9.2 Å wide, so its barrier may depend on that width.", "For Cu as an interstitial, or on a site beside an interstitial Au atom, at the boundary: its highest hop along [1-45] moves 3 atoms at once, by 7.2 Å in all, in a cell only 9.2 Å wide, so its barrier may depend on that width."]}, "run_times": ["search for forms and paths on the learned potential PET-MAD, 19 runs (107 to 133 atoms): 2 to 2,084 s each on 8 vCPUs (AMD EPYC, Intel Xeon).", "search for forms and paths on the learned potential PET-MAD, 2 runs (131 to 133 atoms): 1,786 to 2,433 s each on 16 vCPUs (AMD EPYC).", "r²SCAN relaxations of forms, paths and saddles in the DFT code, 42 runs (131 to 133 atoms): 87 to 3,910 s each on 16 vCPUs (AMD EPYC, Intel Xeon).", "r²SCAN single point, with a search for lower electronic states, in the DFT code (132 atoms): 37 s on one H100.", "r²SCAN single point, with a search for lower electronic states, in the DFT code, 29 runs (107 to 133 atoms): 33 to 43 s each on one H200.", "PBEsol stresses of the perfect crystal, for its lattice, in the DFT code (1 atoms): 5 s on 16 vCPUs (AMD EPYC).", "PBEsol single point, with a search for lower electronic states, in the DFT code, 14 runs (107 to 133 atoms): 20 to 32 s each on one H200.", "RPBE stresses of the perfect crystal, for its lattice, in the DFT code (1 atoms): 8 s on 16 vCPUs (AMD EPYC).", "RPBE single point, with a search for lower electronic states, in the DFT code, 12 runs (107 to 133 atoms): 15 to 28 s each on one H200.", "r²SCAN single point, with a search for lower electronic states, in the DFT code, 2 runs (108 to 132 atoms): 219 to 672 s each on 16 vCPUs (AMD EPYC).", "PBEsol single point, with a search for lower electronic states, in the DFT code, 2 runs (108 to 132 atoms): 100 to 391 s each on 16 vCPUs (AMD EPYC).", "RPBE single point, with a search for lower electronic states, in the DFT code, 2 runs (108 to 132 atoms): 82 to 311 s each on 16 vCPUs (AMD EPYC).", "r²SCAN relaxations of forms, paths and saddles in the DFT code, 6 runs (107 to 108 atoms): 152 to 394 s each on 8 vCPUs (AMD EPYC).", "RPBE single point, with a search for lower electronic states, in the DFT code, 2 runs (107 to 108 atoms): 14 to 16 s each on one H100."]}